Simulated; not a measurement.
{"material": "amorphous Al₄₆Si₄₅Sr₉ oxynitride with 8% N", "family": "silicate, aluminate and oxynitride glasses", "design": {"Al": 46, "Mg": 0, "Sr": 9, "La": 0, "Y": 0, "Sc": 0, "Ta": 0, "Ti": 0, "nitrogen": 8}, "nominal_atomic_percent": {"Al": 17.59, "Si": 17.21, "Sr": 3.44, "O": 56.82, "N": 4.94}, "method": "One small cell of this glass, which a learned potential quenched from the melt. r²SCAN in the DFT code relaxed the atoms without spin, in a cell whose volume the potential had set, and HSE06 was run on the result. A gap lies between a cell's highest filled and lowest empty levels at Γ, so tail and defect states count. The formation energy is from the elements' crystals and O₂ and N₂ molecules, with no correction. The quench is many orders of magnitude faster than any real melt's, and the glass has no hydrogen or pores, so a deposited film may be denser or lighter. This composition may crystallise, unmix or lose nitrogen when it is really melted.", "check_against_measurements": "None of these values has been checked against measurements.", "atoms_in_the_cell": {"Al": 14, "N": 4, "O": 44, "Si": 13, "Sr": 3}, "shows_crystalline_order": false, "formation_energy_ev_per_atom": -2.896, "r2scan_gap_ev": 3.639, "hse06_gap_ev": 4.62, "relaxation": {"converged": true, "steps": 6, "energy_change_ev": -0.057, "largest_force_left_ev_per_angstrom": 0.047}, "structure_from_the_learned_potential": {"cubic_cell_side_angstrom": 10.12, "positions_angstrom": {"Al": [[3.798, 9.553, 1.043], [1.802, 1.651, 9.092], [6.74, 1.822, 0.123], [0.06, 3.135, 3.677], [9.048, 2.814, 8.231], [1.648, 8.587, 8.897], [6.562, 1.36, 3.492], [6.571, 6.332, 0.415], [9.694, 3.101, 0.674], [7.3, 5.513, 7.331], [5.885, 10.006, 5.757], [8.116, 7.913, 5.402], [7.262, 3.78, 2.455], [9.708, 5.199, 6.319]], "N": [[7.689, 0.105, 2.62], [3.154, 1.839, 7.817], [0.114, 1.391, 1.608], [2.897, 0.411, 2.458]], "O": [[4.691, 4.641, 3.884], [0.997, 7.568, 4.682], [6.715, 5.177, 1.697], [3.197, 9.009, 4.796], [0.495, 7.382, 9.651], [4.93, 2.755, 5.865], [9.92, 4.873, 0.434], [1.684, 2.946, 2.956], [3.364, 5.97, 8.309], [0.434, 2.762, 9.104], [6.418, 8.363, 5.487], [7.418, 7.835, 0.906], [3.057, 8.132, 10.018], [8.594, 4.295, 7.433], [2.292, 5.714, 0.591], [2.807, 4.058, 6.342], [1.869, 8.456, 7.155], [8.959, 3.452, 2.407], [0.554, 6.747, 2.169], [6.215, 5.092, 6.011], [2.785, 1.534, 5.085], [8.506, 6.598, 6.508], [8.994, 9.328, 6.009], [6.781, 3.169, 4.089], [6.287, 2.333, 1.818], [5.291, 0.196, 7.319], [9.966, 4.245, 4.935], [8.194, 2.697, 9.821], [9.561, 1.327, 4.258], [1.119, 0.045, 9.195], [9.07, 1.598, 7.007], [0.103, 9.207, 2.886], [7.054, 0.083, 0.035], [5.294, 9.018, 1.841], [4.149, 0.294, 9.744], [4.79, 6.224, 0.46], [7.001, 6.291, 8.837], [7.223, 0.931, 5.225], [5.056, 0.519, 4.202], [3.148, 6.631, 5.794], [2.46, 2.243, 0.554], [1.011, 5.738, 7.12], [5.6, 2.286, 9.037], [8.632, 7.349, 3.848]], "Si": [[0.013, 7.667, 3.373], [3.355, 2.525, 6.301], [3.39, 0.384, 4.087], [2.207, 7.994, 5.667], [4.587, 1.142, 8.454], [6.868, 9.293, 1.402], [9.366, 0.436, 2.696], [0.68, 6.17, 0.647], [1.779, 1.646, 1.914], [3.42, 6.516, 9.834], [5.614, 3.959, 5.01], [2.576, 5.537, 6.922], [8.786, 0.777, 5.688]], "Sr": [[8.499, 8.494, 8.795], [5.053, 7.027, 3.989], [3.952, 3.949, 1.653]]}}, "structure_relaxed_by_dft": {"cubic_cell_side_angstrom": 10.12, "positions_angstrom": {"Al": [[3.806, 9.583, 1.041], [1.815, 1.664, 9.097], [6.752, 1.806, 0.114], [0.047, 3.152, 3.693], [9.057, 2.809, 8.22], [1.651, 8.604, 8.912], [6.567, 1.347, 3.496], [6.575, 6.305, 0.42], [9.702, 3.086, 0.666], [7.29, 5.505, 7.33], [5.882, 10.0, 5.761], [8.125, 7.917, 5.38], [7.269, 3.76, 2.445], [9.702, 5.207, 6.331]], "N": [[7.69, 0.08, 2.629], [3.167, 1.846, 7.821], [0.105, 1.372, 1.571], [2.885, 0.42, 2.458]], "O": [[4.672, 4.648, 3.897], [0.98, 7.579, 4.694], [6.692, 5.145, 1.692], [3.18, 9.025, 4.822], [0.496, 7.385, 9.657], [4.938, 2.764, 5.885], [9.938, 4.865, 0.445], [1.663, 2.931, 2.966], [3.365, 5.977, 8.301], [0.447, 2.775, 9.083], [6.422, 8.359, 5.468], [7.409, 7.814, 0.924], [3.068, 8.139, 10.006], [8.583, 4.292, 7.43], [2.303, 5.717, 0.575], [2.8, 4.068, 6.33], [1.842, 8.475, 7.165], [8.964, 3.441, 2.4], [0.562, 6.744, 2.171], [6.199, 5.107, 5.999], [2.799, 1.55, 5.091], [8.49, 6.609, 6.515], [9.0, 9.331, 5.971], [6.765, 3.17, 4.083], [6.293, 2.31, 1.815], [5.307, 0.189, 7.328], [9.962, 4.263, 4.946], [8.202, 2.689, 9.814], [9.555, 1.331, 4.239], [1.153, 0.057, 9.24], [9.096, 1.603, 6.98], [0.111, 9.204, 2.885], [7.052, 0.062, 0.039], [5.289, 9.02, 1.832], [4.171, 0.328, 9.758], [4.794, 6.226, 0.448], [7.004, 6.283, 8.842], [7.216, 0.93, 5.23], [5.053, 0.505, 4.204], [3.124, 6.642, 5.8], [2.45, 2.27, 0.57], [1.002, 5.74, 7.145], [5.635, 2.283, 9.009], [8.643, 7.313, 3.845]], "Si": [[0.014, 7.665, 3.37], [3.365, 2.541, 6.312], [3.383, 0.395, 4.093], [2.187, 8.007, 5.686], [4.601, 1.155, 8.447], [6.868, 9.278, 1.401], [9.368, 0.43, 2.678], [0.69, 6.164, 0.644], [1.758, 1.651, 1.913], [3.427, 6.532, 9.827], [5.607, 3.961, 5.01], [2.562, 5.543, 6.926], [8.789, 0.784, 5.665]], "Sr": [[8.483, 8.446, 8.793], [5.029, 7.008, 4.037], [3.97, 3.958, 1.642]]}}, "run_times": ["a learned potential's quench at 7 K/ps in LAMMPS, 4 melts to a run, 4 runs (398 to 400 atoms): 2,632 to 2,789 s each on 4 vCPUs (Intel Xeon).", "a learned potential's quench of 6 small cells in LAMMPS (81 atoms): 232 s on 4 vCPUs (AMD EPYC).", "r²SCAN relaxation, 6 runs (78 to 81 atoms): 20 to 36 s each on 16 vCPUs (AMD EPYC, Intel Xeon).", "r²SCAN single point, 6 runs (78 to 81 atoms): 5 to 8 s each on 16 vCPUs (AMD EPYC, Intel Xeon).", "HSE06 single point, 6 runs (78 to 81 atoms): 13 to 31 s each on 16 vCPUs (AMD EPYC, Intel Xeon)."]}